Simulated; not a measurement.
{"series": "added HX (0.6 per nm², or 1/4 for each (1×1) cell of the unreconstructed face), on a rearranged form of α-cristobalite SiO₂(101) with NH₂", "what_changes": "the halogen X", "about": "These values are gathered from the members' own records, and the series may have further members that aren't given here. A pair of members is compared in the methods that have both. The methods disagree on it if two put it in opposite orders, each by more than any stated margin, and it's otherwise too close to tell if one is within that margin. Signs are counted likewise. A percentage is null where the mean size is within the margin. Agreement between methods doesn't show that they're right.", "quantities": [{"quantity": "the mean energy of HX(g) → HX(surface, split or whole), in eV", "methods_and_checks": ["r²SCAN+rVV10, on the lowest structures that a search on learned potentials and DFT's relaxations found. A mean or a change counts from the starting surface. RPBE, rev-vdW-DF2 and HSE06 are single points on the r²SCAN+rVV10 structures and lattice, and of those only rev-vdW-DF2 has dispersion. The cell keeps the untreated lattice, so a modified layer can be strained. Energies have no zero-point, thermal or spin–orbit terms, and none is a barrier. These values haven't been checked against measurements. The starting surface is a rearranged form, which a search with nothing added found below the surface as it was first made."], "members": [{"member": "F", "note": "The added atoms lie on the surface, and break none of its back bonds. Still whole: 0 of the 1 HF. Formed, and still on the surface: 1 NH₃.", "r²SCAN+rVV10": -1.19, "RPBE": -1.04, "rev-vdW-DF2": -1.08, "HSE06": -1.1}, {"member": "Cl", "note": "The added atoms lie on the surface, and break none of its back bonds. Still whole: 0 of the 1 HCl. Formed, and still on the surface: 1 NH₃ (1 bonded to an atom of the surface).", "r²SCAN+rVV10": -0.7, "RPBE": -0.36, "rev-vdW-DF2": -0.63, "HSE06": -0.54}], "agreement": {"margin": 0.03, "all methods": {"on_each_member's_sign": {"agree": 2, "disagree": 0}, "on_each_pair's_order": {"agree": 1, "disagree": 0}}, "RPBE against r²SCAN+rVV10": {"on_each_member's_sign": {"agree": 2, "disagree": 0}, "on_each_pair's_order": {"agree": 1, "disagree": 0}, "mean_difference": 0.245, "mean_absolute_difference_as_percent_of_the_mean_size": 25.9, "mean_absolute_difference_in_changes_between_members_as_percent_of_their_mean_size": 38.8}, "rev-vdW-DF2 against r²SCAN+rVV10": {"on_each_member's_sign": {"agree": 2, "disagree": 0}, "on_each_pair's_order": {"agree": 1, "disagree": 0}, "mean_difference": 0.09, "mean_absolute_difference_as_percent_of_the_mean_size": 9.5, "mean_absolute_difference_in_changes_between_members_as_percent_of_their_mean_size": 8.2}, "HSE06 against r²SCAN+rVV10": {"on_each_member's_sign": {"agree": 2, "disagree": 0}, "on_each_pair's_order": {"agree": 1, "disagree": 0}, "mean_difference": 0.125, "mean_absolute_difference_as_percent_of_the_mean_size": 13.2, "mean_absolute_difference_in_changes_between_members_as_percent_of_their_mean_size": 14.3}}}, {"quantity": "the rise of the vacuum level over the slab's inside, in eV", "methods_and_checks": ["r²SCAN+rVV10, on the lowest structures that a search on learned potentials and DFT's relaxations found. A mean or a change counts from the starting surface. RPBE, rev-vdW-DF2 and HSE06 are single points on the r²SCAN+rVV10 structures and lattice, and of those only rev-vdW-DF2 has dispersion. The cell keeps the untreated lattice, so a modified layer can be strained. Energies have no zero-point, thermal or spin–orbit terms, and none is a barrier. These values haven't been checked against measurements. The starting surface is a rearranged form, which a search with nothing added found below the surface as it was first made."], "members": [{"member": "F", "r²SCAN+rVV10": 0.19, "RPBE": 0.18, "rev-vdW-DF2": 0.19, "HSE06": 0.2}, {"member": "Cl", "r²SCAN+rVV10": 1.0, "RPBE": 1.0, "rev-vdW-DF2": 0.99, "HSE06": 1.02}], "agreement": {"margin": 0.03, "all methods": {"on_each_member's_sign": {"agree": 2, "disagree": 0}, "on_each_pair's_order": {"agree": 1, "disagree": 0}}, "RPBE against r²SCAN+rVV10": {"on_each_member's_sign": {"agree": 2, "disagree": 0}, "on_each_pair's_order": {"agree": 1, "disagree": 0}, "mean_difference": -0.005, "mean_absolute_difference_as_percent_of_the_mean_size": 0.8, "mean_absolute_difference_in_changes_between_members_as_percent_of_their_mean_size": 1.2}, "rev-vdW-DF2 against r²SCAN+rVV10": {"on_each_member's_sign": {"agree": 2, "disagree": 0}, "on_each_pair's_order": {"agree": 1, "disagree": 0}, "mean_difference": -0.005, "mean_absolute_difference_as_percent_of_the_mean_size": 0.8, "mean_absolute_difference_in_changes_between_members_as_percent_of_their_mean_size": 1.2}, "HSE06 against r²SCAN+rVV10": {"on_each_member's_sign": {"agree": 2, "disagree": 0}, "on_each_pair's_order": {"agree": 1, "disagree": 0}, "mean_difference": 0.015, "mean_absolute_difference_as_percent_of_the_mean_size": 2.5, "mean_absolute_difference_in_changes_between_members_as_percent_of_their_mean_size": 1.2}}}, {"quantity": "the energy to take off H₂O(g), in eV", "methods_and_checks": ["r²SCAN+rVV10. Each value is one local removal from the lowest structure that a search found, with ligands from within 5 Å. What stays behind was only relaxed, so a value is an upper bound, and can jump by several eV between members with the atom that was within reach and how well its hole heals. All the methods share those structures, so their agreement doesn't make such a jump a trend in etching. None has been checked against a measurement. RPBE, rev-vdW-DF2 and HSE06 are single points on the r²SCAN+rVV10 structures and lattice, and of those only rev-vdW-DF2 has dispersion. The cell keeps the untreated lattice, so a modified layer can be strained. Energies have no zero-point, thermal or spin–orbit terms, and none is a barrier."], "members": [{"member": "F", "note": "Bonds cut: 2 Si–O and 2 N–H. It had none of its 2 ligands, and took 2 from other atoms.", "r²SCAN+rVV10": 4.28, "RPBE": 3.6, "rev-vdW-DF2": 4.0, "HSE06": 4.1}, {"member": "Cl", "note": "Bonds cut: 2 N–H and 2 Si–O. It had none of its 2 ligands, and took 2 from other atoms.", "r²SCAN+rVV10": 4.48, "RPBE": 3.88, "rev-vdW-DF2": 4.18, "HSE06": 4.31}], "agreement": {"margin": 0.03, "all methods": {"on_each_member's_sign": {"agree": 2, "disagree": 0}, "on_each_pair's_order": {"agree": 1, "disagree": 0}}, "RPBE against r²SCAN+rVV10": {"on_each_member's_sign": {"agree": 2, "disagree": 0}, "on_each_pair's_order": {"agree": 1, "disagree": 0}, "mean_difference": -0.64, "mean_absolute_difference_as_percent_of_the_mean_size": 14.6, "mean_absolute_difference_in_changes_between_members_as_percent_of_their_mean_size": 40.0}, "rev-vdW-DF2 against r²SCAN+rVV10": {"on_each_member's_sign": {"agree": 2, "disagree": 0}, "on_each_pair's_order": {"agree": 1, "disagree": 0}, "mean_difference": -0.29, "mean_absolute_difference_as_percent_of_the_mean_size": 6.6, "mean_absolute_difference_in_changes_between_members_as_percent_of_their_mean_size": 10.0}, "HSE06 against r²SCAN+rVV10": {"on_each_member's_sign": {"agree": 2, "disagree": 0}, "on_each_pair's_order": {"agree": 1, "disagree": 0}, "mean_difference": -0.175, "mean_absolute_difference_as_percent_of_the_mean_size": 4.0, "mean_absolute_difference_in_changes_between_members_as_percent_of_their_mean_size": 5.0}}}]}